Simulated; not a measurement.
{"formula": "Au2SeCl2", "space_group": "P-1", "property": "orbital make-up of the electronic states", "method": {"name": "r²SCAN+rVV10, with Löwdin's projections of the states", "program": "our DFT code", "known_error": "In our tests on 61 crystals, our DFT code and VASP agreed within 0.05 eV on a centre and 1 point on a share nine times in ten, but another choice of orbitals often changes a share by 10 to 60% of itself, and typically moves a centre by 0.1 eV, or by 0.3 for an early metal's d and 0.7 for a metal's p."}, "notes": ["Our DFT code projects the states on free atoms' orbitals, made orthogonal by Löwdin's method, and our own script averages over energy, so counts and shares are approximate.", "A shell's centre is the mean energy of the middle 80% of its filled states, over all its element's atoms, and its marks are the means around their 10% and 90% points. Its count includes its share of the bonds, so a formally empty shell has one too.", "Energies are from the valence-band top, and states are counted down to −12 eV, or −17 for Se 4p and Cl 3p. A shell may have gaps between its marks, so its centre is a mean and needn't be a level. Weight in a distant band can pull a mark far out, and the centre too.", "The shares of the highest filled and the lowest empty state are means over any states that are degenerate with them. Those within 0.3 eV can differ, since a flatter band nearby can outweigh that state.", "The rest of the states lies in shells that aren't named, such as most elements' outer s, or in no orbital, as between the atoms. Most metals' empty p shells aren't projected on, so their neighbours' counts and shares take in part of that weight.", "These states are calculated without spin–orbit coupling, which would split Au 5d and Se 4p."], "caution": "The crystal's structure or ground state is in some doubt; see the notes after the results.", "structure": {"cell": {"a": 3.655, "b": 7.216, "c": 9.129, "alpha": 84.2, "beta": 78.15, "gamma": 80.36}, "sites": [["Au", "2i", 0.0791, 0.3645, 0.3428], ["Au", "2i", 0.2341, 0.7496, 0.9927], ["Se", "2i", 0.403, 0.4962, 0.8234], ["Cl", "2i", 0.0768, 0.9722, 0.1784], ["Cl", "2i", 0.4234, 0.7686, 0.4977]], "relaxed_in": "r²SCAN+rVV10", "starting_structure": "a guess, made by putting other elements into another crystal's structure, and relaxing or resizing it with learned potentials"}, "values": {"filled_shells": {"Au 5d": {"electrons_per_atom": 9.4, "centre_eV": -4.0, "lower_mark_eV": -6.0, "upper_mark_eV": -2.1}, "Se 4p": {"electrons_per_atom": 4.2, "centre_eV": -4.35, "lower_mark_eV": -6.8, "upper_mark_eV": -1.5}, "Cl 3p": {"electrons_per_atom": 5.4, "centre_eV": -3.35, "lower_mark_eV": -5.9, "upper_mark_eV": -1.5}}, "shares_within_0.3_eV_of_the_valence_band_top_percent": {"Cl 3p": 34, "Au 5d": 26, "Se 4p": 25, "the rest": 14}, "shares_within_0.3_eV_of_the_conduction_band_bottom_percent": {"Se 4p": 38, "Au 5d": 35, "Cl 3p": 21, "the rest": 6}, "shares_of_the_highest_filled_state_percent": {"Cl 3p": 34, "Se 4p": 29, "Au 5d": 24, "the rest": 13}, "shares_of_the_lowest_empty_state_percent": {"Se 4p": 39, "Au 5d": 37, "Cl 3p": 17, "the rest": 6}}, "ground_state": {"method": "r²SCAN+rVV10", "program": "our DFT code", "energy_above_hull_meV_per_atom": 0, "magnetic_order": "none"}, "notes_on_the_results": {"notes": ["The remaining notes are on the crystal's structure and ground state.", "In r²SCAN+rVV10, a gap as narrow as this crystal's is often half the real one, or less."]}, "run_times": {"this_property": ["Our DFT code, r²SCAN+rVV10 single point with density of states (10 atoms, 128 k-points, 896-point k-mesh for the density of states): 49 s on 16 vCPUs (Intel Xeon)."]}}